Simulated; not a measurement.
{"formula": "La5RhAg2", "space_group": "Pnma", "property": "Bader charges", "method": {"name": "r²SCAN, with Bader's analysis of the density", "program": "our DFT code", "known_error": "In our tests on over 100 crystals, our DFT code's and VASP's mean charges of an element differed by 0.01 e in the median, and by about 0.3 e at most, in perchlorates, where our DFT code's match a calculation with all the electrons."}, "notes": ["Sites are numbered by element in the order of the structure's list, and are given only where an element's atoms differ by 0.05 e or more.", "A Bader charge is not an oxidation state: in a salt it's usually smaller, and in an alloy it also counts how the atoms share the space.", "Our own script averages the atoms' charges, and gives any maximum of the density on a bond between two like atoms of a non-metal or metalloid to those atoms.", "Electrons between the atoms, as in an electride, count as an atom's unless the density has a maximum there."], "structure": {"cell": {"a": 12.402, "b": 8.483, "c": 9.081}, "sites": [["La", "4c", 0.0167, 0.25, 0.057], ["La", "4c", 0.2132, 0.25, 0.3433], ["La", "4c", 0.295, 0.25, 0.8952], ["La", "8d", 0.0708, 0.0413, 0.68], ["Rh", "4c", 0.4884, 0.25, 0.0624], ["Ag", "8d", 0.1698, 0.5464, 0.091]], "relaxed_in": "r²SCAN", "starting_structure": "a guess, made by putting other elements into another crystal's structure, and relaxing or resizing it with learned potentials"}, "values": {"mean_charges_e": {"La": 1.02, "Rh": -1.96, "Ag": -1.58}, "charges_of_unlike_sites_e": {"La1": 0.97, "La2": 1.17, "La3": 1.1, "La4": 0.94}, "mean_basin_volumes_Å3": {"La": 27.6, "Rh": 30.9, "Ag": 34.9}}, "ground_state": {"method": "r²SCAN", "program": "our DFT code", "energy_above_hull_meV_per_atom": 0, "magnetic_order": "none"}, "run_times": {"this_property": ["Our DFT code, r²SCAN single point with Bader charges (32 atoms, 96 k-points): 1.8 min on 16 vCPUs (Intel Xeon)."]}}